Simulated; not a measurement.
{"film": "amorphous In–Ga–Zn oxide (In:Ga:Zn = 3:1:1)", "defect": "an oxygen vacancy", "series": "Oxygen vacancies in amorphous In–Ga–Zn oxide (In:Ga:Zn = 3:1:1), from site to site", "method": "Plane-wave PAW DFT in our DFT code, at the one k-point (¼, ¼, ¼) and at the film's own fixed lattice. r²SCAN found the structures, with the middle of a smooth cutoff at 330 eV in the searches and then at 540 eV. HSE06, DD-PBE0 and HISS are single points at those structures, at 510 eV. DD-PBE0 has 1/ε∞ = 0.26 of exact exchange, by the film's calculated ε∞, and HISS is a double range-separated hybrid. An even number of electrons was relaxed without spin, and then tested for a lower magnetic state in r²SCAN, but in the hybrids only at saddles with a narrow gap. \"HSE06, relaxed\" is no single point, but has each structure converged again in HSE06. At each charge DFT relaxed starting structures about the site, and for a full shell that stayed there a learned potential proposed more. The lowest form at the site was taken, which needn't be the lowest in the cell. Where hops were searched, it then settled, step by step, into any lower minimum that it reaches with its electrons kept, either over less than 0.2 eV or, if that minimum is no hop away, by a way no higher than its lowest hop. Values are for the settled form unless they say otherwise. A vacancy lies at that O site of the perfect film which is left over when all O are matched to those by the least movement, so it can move while trapped electrons stay on some of the same metals. An ionised one often settles at another site, and its main level then includes that move. Annealing, which wasn't done, would let an ionised one find lower sites and the glass close up further about it, and so raise its levels. A hop moves an O or H by over 1.5 Å to another site, or changes what an H is bonded to. It keeps any trapped electrons at every minimum and saddle on its way, and in r²SCAN has a barrier back of at least 0.15 eV. Its barrier is r²SCAN's highest saddle over the start, with no zero-point energy or correction for images. Where it has several, those within 0.1 eV of that one were tested too, and some lower ones, as where its prefactor is large. Its rate adds the waiting time over any of them that lengthens the wait by a quarter or more in some method. An untested one may still be the slowest. A rate is along that one way, and counts no time in any minimum but the start. A hop's end may fall further. A single hop may be undone, so these aren't the activation energies of diffusion. Climbing-image nudged elastic bands (NEBs) ran towards the likeliest neighbouring minima. A saddle was sought at each hump, and any that converged was relaxed down both sides, until saddles, or NEBs with no hump, joined the two ends, or a few rounds had run. The lowest hops found are given, with each sort of end in turn. Rates are from harmonic transition-state theory with quantum modes and no thermal expansion, times Skodje and Truhlar's tunnelling factor for a parabolic barrier. A prefactor is one saddle's rate divided by exp(−barrier/kT), so it includes the zero-point energy, which the barrier leaves out. Every method's rate has r²SCAN's prefactor, in which any other mode within 15 cm⁻¹ of zero counts as 15. The modes are the whole cell's, at the lower cutoff. Structures and charges are r²SCAN's. In, Ga and Zn count as bonded to O within 2.65, 2.35 and 2.5 Å, and to H within 2.45, 2.2 and 2.25. A bond to O is broken or made if it passes that by 0.15 Å on both sides. Coordinates are in Å from the O, the vacant site, the H or the middle of two H.", "film's_making": "The film is modelled by 8 cubic, periodic and stoichiometric cells of 168 atoms, with no surface and no hydrogen of their own. A learned potential cooled each from a melt, at 10 K/ps from 1,900 to 700 K, at no pressure. r²SCAN relaxed the cells to zero pressure, though a cube keeps a shear stress of about 1 GPa, and aged them: it put a vacancy (neutral, and +2) or a proton at each O, or a hydride beside each metal atom, relaxed, undid that and relaxed again, and kept any form that was over 0.04 eV lower with no O–O or metal–metal bond. A wider search can still find lower ones. A sputtered or ALD film isn't made so, and its structure may differ.", "known_errors": "At 34 sites r²SCAN's search was repeated with twice the effort and another seed. Of their 50 lowest barriers, 37 stayed within 0.05 eV. The rest moved by a median of 24%, and three several-fold, mostly as the defect began in another form. At the full cutoff and with opposite finite differences, 12 hops' r²SCAN prefactors moved by 0.08 of a decade (root mean square; 20%), but the harmonic approximation itself wasn't tested. Converged again in cells eight times as large, in r²SCAN at the lower cutoff, 61 barriers moved by 0.10 eV (root mean square; 12% of their mean), and most where the defect rearranges the film widely. Nine more had saddles whose filled level lay over r²SCAN's conduction edge or within 0.3 eV of it, and at least four of those ionised. Even with their electrons kept at the defect, the nine fell by 25% on average (17% in HSE06 at those structures), and two by over 75%. At the same structures, 31 r²SCAN barriers differed in VASP by 0.05 eV (root mean square; 6%). Against the RPA at the same structures, 36 barriers of defects with H were on average 12% lower in r²SCAN, and 7 to 8% in HSE06 and DD-PBE0, while HISS's scattered by 12%. For 24 of bare vacancies, the root mean square difference was 5% in HSE06 and DD-PBE0, 10% in r²SCAN and 14% in HISS. ", "lab_check": "We found no measured barrier or rate that is known to be this defect's, so these values are unchecked. Models of films' anneals and transistors' drift that were built on like calculations have missed their tests against measurements.", "cell": {"atoms": "In42 Ga14 Zn14 O98", "side_Å": 12.97, "film's_density_g/cm³": 6.27}, "site": "cell 8, site 148 (InGa2), an O that was chosen at random, apart from its cell's others", "charges": [{"charge": "+2", "start": {"vacant_O_site_in_the_perfect_film": {"its_metals_(and_how_many_O_each_has)": "Ga at 1.85 Å (5 O), Ga at 1.95 Å (6 O), In at 2.16 Å (5 O)", "Bader_charge_e": -1.3, "electron's_potential_energy_over_the_mean_at_O_eV": 0.75}}, "search": "14 relaxations at neighbouring places, 14 NEBs and 14 saddles", "hops": [{"hop": "the vacancy moves", "saddles_on_the_way": 1, "film's_change": {"furthest_move": "O by 1.84 Å", "move_over_0.5_Å": "4 O and 1 In", "bonds_broken": "2 In–O and 1 Zn–O", "bonds_made": "1 In–O, 1 Ga–O and 3 Zn–O"}, "saddle": {"its_unstable_mode_moves_most": "O", "moving_O's_metals": "Ga at 1.84 Å (5 O), Ga at 1.92 Å (5 O), In at 2.38 Å (6 O)", "atoms_within_3.5_Å_of_the_moving_O_xyz": "O 0.00 0.00 0.00; Ga 0.57 0.69 -1.61; Ga -0.31 1.57 1.06; In -0.12 -2.11 -1.09; O -0.16 2.53 -0.69; O 1.33 -1.06 -2.15; O -2.20 1.12 1.43; O 1.46 -2.53 0.47; O 0.07 1.00 2.88; O -1.52 -2.63 0.30; O -0.82 1.17 -2.73; Zn -3.11 -0.10 -0.91; Zn -0.04 -2.83 1.70; O 2.20 1.60 -1.97", "imaginary_wavenumber_cm⁻¹": 32}, "end": {"metals_about_the_emptied_site": "InGaZn"}, "end_over_the_start_eV": {"r²SCAN": 0.33, "HSE06": 0.4, "DD-PBE0": 0.42, "HISS": 0.59, "HSE06, relaxed": 0.41}, "barrier_eV": {"r²SCAN": 0.51, "HSE06": 0.52, "DD-PBE0": 0.52, "HISS": 0.59, "HSE06, relaxed": 0.53}, "barrier's_range_across_methods": {"eV": 0.08, "percent_of_their_mean": 16}, "zero-point_change_eV": -0.04, "rates": {"100 °C": {"prefactor_THz": 160.0, "log10_of_the_rate_per_second": {"r²SCAN": 7.3, "HSE06": 7.2, "DD-PBE0": 7.1, "HISS": 6.2, "HSE06, relaxed": 7.1}, "range_in_decades": 1.1}, "250 °C": {"prefactor_THz": 150.0, "log10_of_the_rate_per_second": {"r²SCAN": 9.3, "HSE06": 9.2, "DD-PBE0": 9.1, "HISS": 8.5, "HSE06, relaxed": 9.1}, "range_in_decades": 0.8}, "400 °C": {"prefactor_THz": 150.0, "log10_of_the_rate_per_second": {"r²SCAN": 10.4, "HSE06": 10.3, "DD-PBE0": 10.2, "HISS": 9.7, "HSE06, relaxed": 10.2}, "range_in_decades": 0.6}}, "notes": ["In HISS there is little or no barrier back, so the end wouldn't last."]}, {"hop": "the vacancy moves", "saddles_on_the_way": 2, "at_the_highest": "a rearrangement on the way", "film's_change": {"furthest_move": "O by 2.41 Å", "move_over_0.5_Å": "3 O and 2 In", "bonds_broken": "2 In–O", "bonds_made": "2 Ga–O and 1 Zn–O"}, "saddle": {"its_unstable_mode_moves_most": "O", "moving_O's_metals": "Ga at 1.99 Å (6 O), In at 2.15 Å (5 O), In at 2.57 Å (6 O)", "atoms_within_3.5_Å_of_the_moving_O_xyz": "O 0.00 0.00 0.00; Ga -1.17 0.11 -1.61; In 0.76 -1.74 1.02; Ga -1.79 1.37 0.96; In 2.00 0.01 -1.62; O 0.36 1.21 -2.30; O -2.58 -0.85 -0.75; O -1.86 1.96 -0.83; O -0.41 -1.67 -2.36; O 2.07 -2.01 -0.74; O 0.74 2.94 0.39; O 1.27 -0.79 2.74; O -1.63 0.72 2.69; O -0.50 -3.18 0.20", "imaginary_wavenumber_cm⁻¹": 166}, "end": {"metals_about_the_emptied_site": "In3"}, "end_over_the_start_eV": {"r²SCAN": 0.45, "HSE06": 0.61, "DD-PBE0": 0.63, "HISS": 0.91, "HSE06, relaxed": 0.6}, "barrier_eV": {"r²SCAN": 0.78, "HSE06": 0.92, "DD-PBE0": 0.94, "HISS": 1.19, "HSE06, relaxed": 0.92}, "barrier's_range_across_methods": {"eV": 0.41, "percent_of_their_mean": 43}, "zero-point_change_eV": -0.07, "rates": {"100 °C": {"prefactor_THz": 42.0, "log10_of_the_rate_per_second": {"r²SCAN": 3.0, "HSE06": 1.2, "DD-PBE0": 0.9, "HISS": -2.4, "HSE06, relaxed": 1.2}, "range_in_decades": 5.5}, "250 °C": {"prefactor_THz": 30.0, "log10_of_the_rate_per_second": {"r²SCAN": 5.9, "HSE06": 4.6, "DD-PBE0": 4.4, "HISS": 2.0, "HSE06, relaxed": 4.6}, "range_in_decades": 3.9}, "400 °C": {"prefactor_THz": 26.0, "log10_of_the_rate_per_second": {"r²SCAN": 7.6, "HSE06": 6.5, "DD-PBE0": 6.4, "HISS": 4.5, "HSE06, relaxed": 6.5}, "range_in_decades": 3.0}}}, {"hop": "the vacancy moves", "saddles_on_the_way": 1, "film's_change": {"furthest_move": "O by 2.50 Å", "move_over_0.5_Å": "5 O", "bonds_broken": "2 In–O, 1 Ga–O and 2 Zn–O", "bonds_made": "3 In–O, 1 Ga–O and 1 Zn–O"}, "saddle": {"its_unstable_mode_moves_most": "O", "moving_O's_metals": "Ga at 1.80 Å (4 O), In at 2.02 Å (7 O), Zn at 2.33 Å (5 O)", "atoms_within_3.5_Å_of_the_moving_O_xyz": "O 0.00 0.00 0.00; Ga 0.00 -1.79 0.21; In -1.04 1.73 -0.14; Zn 0.13 0.18 2.32; O 1.04 2.27 -1.16; O 0.09 -1.90 2.07; O 0.52 2.14 1.84; O 2.81 0.26 -0.56; O -1.95 -2.11 0.29; In 2.24 1.80 0.69; In 1.83 0.63 -2.31; O 1.25 -2.69 -0.72; O -1.62 1.31 -2.26; Ga -3.31 -1.01 -0.28; O -3.39 0.80 -0.11", "imaginary_wavenumber_cm⁻¹": 124}, "end": {"metals_about_the_emptied_site": "In2Zn3"}, "end_over_the_start_eV": {"r²SCAN": 0.5, "HSE06": 0.57, "DD-PBE0": 0.59, "HISS": 0.71, "HSE06, relaxed": 0.59}, "barrier_eV": {"r²SCAN": 1.54, "HSE06": 1.62, "DD-PBE0": 1.63, "HISS": 1.77, "HSE06, relaxed": 1.63}, "barrier's_range_across_methods": {"eV": 0.23, "percent_of_their_mean": 14}, "zero-point_change_eV": -0.05, "rates": {"100 °C": {"prefactor_THz": 82.0, "log10_of_the_rate_per_second": {"r²SCAN": -6.9, "HSE06": -7.9, "DD-PBE0": -8.1, "HISS": -10.0, "HSE06, relaxed": -8.2}, "range_in_decades": 3.1}, "250 °C": {"prefactor_THz": 71.0, "log10_of_the_rate_per_second": {"r²SCAN": -1.0, "HSE06": -1.7, "DD-PBE0": -1.9, "HISS": -3.2, "HSE06, relaxed": -1.9}, "range_in_decades": 2.2}, "400 °C": {"prefactor_THz": 67.0, "log10_of_the_rate_per_second": {"r²SCAN": 2.3, "HSE06": 1.7, "DD-PBE0": 1.6, "HISS": 0.6, "HSE06, relaxed": 1.6}, "range_in_decades": 1.7}}}]}, {"charge": "0", "start": {"vacant_O_site_in_the_perfect_film": {"its_metals_(and_how_many_O_each_has)": "Ga at 1.85 Å (5 O), Ga at 1.95 Å (6 O), In at 2.16 Å (5 O)", "Bader_charge_e": -1.3, "electron's_potential_energy_over_the_mean_at_O_eV": 0.75}, "trapped_electrons": {"of_the_highest_filled_level": "In with 3 O has 19% (and gains 0.64 e), Ga with 4 O has 15% (and gains 0.46 e)", "closest_of_those_metals": "In–Ga at 2.85 Å, against 3.73 in the perfect film"}}, "search": "15 relaxations at neighbouring places, 9 NEBs and 7 saddles", "ionising": "It can give electrons to the conduction band. In r²SCAN the lowest such way found has its top 0.00 eV over the start. That is only an upper bound, and has no rate, since the band lies well over its true edge at this k-point.", "hops": "None with a converged saddle and its electrons trapped all the way was found within about 3.5 eV, which doesn't show that there is none."}], "note_on_the_runs": "A run of rough relaxations has up to four, with the time of all and the steps of the longest.", "run_times": ["rough r²SCAN relaxations of a search, in our DFT code, 8 runs (167 atoms): 210 to 501 s each on 8 vCPUs (AMD EPYC).", "rough r²SCAN bands, with their saddles and descents, in our DFT code, 23 runs (167 atoms): 181 to 1,290 s each on 8 vCPUs (AMD EPYC, Intel Xeon).", "r²SCAN saddle search and single point, in our DFT code, 3 runs (167 atoms): 369 to 449 s each on 8 vCPUs (AMD EPYC).", "single points in HSE06, DD-PBE0, HISS, with the search for lower states, in our DFT code, 6 runs (167 atoms): 38 to 57 s each on one H200.", "HSE06 saddle search and single point, in our DFT code, 3 runs (167 atoms): 29 to 57 s each on one H200.", "r²SCAN relaxation and single point, in our DFT code, 4 runs (167 atoms): 218 to 363 s each on 8 vCPUs (AMD EPYC).", "HSE06 relaxation and single point, in our DFT code, 3 runs (167 atoms): 21 to 24 s each on one H200.", "the whole cell's rough r²SCAN force constants, by finite differences, in our DFT code, 4 runs (167 atoms): 158 to 193 s each on one H200."]}